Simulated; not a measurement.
{"formula": "Lu3Y13O24", "space_group": "C2", "property": "infrared spectrum", "method": {"name": "r²SCAN, from the harmonic vibrations at Γ and the Born charges", "program": "dft", "known_error": "In our tests of r²SCAN on 200 measured infrared and Raman lines of 41 crystals, half of the frequencies were within 1.6% and nine in ten within 7%, soft ones worst, but no intensity was compared with a measurement."}, "notes": ["By symmetry, the optical modes are 57A + 60B, seen in both Raman and infrared spectra.", "Only a few kinds of bond are examined in naming a mode's motion, so it may also stretch others.", "The lines are at their harmonic, transverse frequencies. Stability away from Γ wasn't calculated. Intensities are areas, averaged over directions and for a mole of the formula as it's written. A relative one has the largest as 100. Brackets give the direction of the field that is absorbed. Only the main shares of the kinetic energy are given.", "The remaining notes are on the crystal's structure and ground state.", "The gap in r²SCAN is typically 20 to 30% too narrow, by our tests."], "caution": "Some of these results are doubtful; see the notes after them.", "values": {"infrared_active_lines": 117, "strongest_line_cm-1": 367, "its_intensity_km_per_mol": 4045, "total_intensity_km_per_mol": 32832, "highest_polar_longitudinal_frequency_cm-1": 622, "lines": [{"frequency_cm-1": 104, "symmetry": "A (∥ b)", "relative_intensity": 0, "raman_active": true, "kinetic_energy": "Y 56%, Lu 38%"}, {"frequency_cm-1": 104, "symmetry": "B (⊥ b)", "relative_intensity": 0, "raman_active": true, "kinetic_energy": "Lu 68%, Y 25%"}, {"frequency_cm-1": 108, "symmetry": "B (⊥ b)", "relative_intensity": 0, "raman_active": true, "kinetic_energy": "Lu 50%, Y 44%"}, {"frequency_cm-1": 111, "symmetry": "B (⊥ b)", "relative_intensity": 0, "raman_active": true, "kinetic_energy": "Lu 67%, Y 28%"}, {"frequency_cm-1": 112, "symmetry": "A (∥ b)", "relative_intensity": 0, "raman_active": true, "kinetic_energy": "Lu 61%, Y 33%"}, {"frequency_cm-1": 114, "symmetry": "A (∥ b)", "relative_intensity": 0, "raman_active": true, "kinetic_energy": "Lu 57%, Y 37%"}, {"frequency_cm-1": 118, "symmetry": "B (⊥ b)", "relative_intensity": 0, "raman_active": true, "kinetic_energy": "Y 57%, Lu 35%"}, {"frequency_cm-1": 118, "symmetry": "A (∥ b)", "relative_intensity": 0, "raman_active": true, "kinetic_energy": "Y 82%"}, {"frequency_cm-1": 121, "symmetry": "A (∥ b)", "relative_intensity": 0, "raman_active": true, "kinetic_energy": "Y 65%, Lu 29%"}, {"frequency_cm-1": 124, "symmetry": "B (⊥ b)", "relative_intensity": 0, "raman_active": true, "kinetic_energy": "Y 65%, Lu 28%"}, {"frequency_cm-1": 125, "symmetry": "B (⊥ b)", "relative_intensity": 0, "raman_active": true, "kinetic_energy": "Y 80%"}, {"frequency_cm-1": 130, "symmetry": "A (∥ b)", "relative_intensity": 0, "raman_active": true, "kinetic_energy": "Y 84%"}, {"frequency_cm-1": 142, "symmetry": "A (∥ b)", "relative_intensity": 0, "raman_active": true, "kinetic_energy": "Y 48%, Lu 47%"}, {"frequency_cm-1": 145, "symmetry": "A (∥ b)", "relative_intensity": 0, "raman_active": true, "kinetic_energy": "Y 73%, Lu 19%"}, {"frequency_cm-1": 148, "symmetry": "B (⊥ b)", "relative_intensity": 0, "raman_active": true, "kinetic_energy": "Y 70%, Lu 25%"}, {"frequency_cm-1": 149, "symmetry": "B (⊥ b)", "relative_intensity": 0, "raman_active": true, "kinetic_energy": "Y 66%, Lu 30%"}, {"frequency_cm-1": 152, "symmetry": "A (∥ b)", "relative_intensity": 0, "raman_active": true, "kinetic_energy": "Y 73%, Lu 21%"}, {"frequency_cm-1": 154, "symmetry": "B (⊥ b)", "relative_intensity": 0, "raman_active": true, "kinetic_energy": "Y 84%"}, {"frequency_cm-1": 158, "symmetry": "B (⊥ b)", "relative_intensity": 0, "raman_active": true, "kinetic_energy": "Y 75%, Lu 18%"}, {"frequency_cm-1": 161, "symmetry": "A (∥ b)", "relative_intensity": 0, "raman_active": true, "kinetic_energy": "Y 83%"}, {"frequency_cm-1": 163, "symmetry": "B (⊥ b)", "relative_intensity": 0, "raman_active": true, "kinetic_energy": "Y 86%"}, {"frequency_cm-1": 170, "symmetry": "A (∥ b)", "relative_intensity": 0, "raman_active": true, "kinetic_energy": "Y 78%, Lu 17%"}, {"frequency_cm-1": 170, "symmetry": "B (⊥ b)", "relative_intensity": 0, "raman_active": true, "kinetic_energy": "Y 87%"}, {"frequency_cm-1": 176, "symmetry": "B (⊥ b)", "relative_intensity": 0, "raman_active": true, "kinetic_energy": "Y 91%"}, {"frequency_cm-1": 179, "symmetry": "A (∥ b)", "relative_intensity": 0, "raman_active": true, "kinetic_energy": "Y 84%"}, {"frequency_cm-1": 182, "symmetry": "B (⊥ b)", "relative_intensity": 0, "raman_active": true, "kinetic_energy": "Y 92%"}, {"frequency_cm-1": 185, "symmetry": "A (∥ b)", "relative_intensity": 0, "raman_active": true, "kinetic_energy": "Y 87%"}, {"frequency_cm-1": 186, "symmetry": "B (⊥ b)", "relative_intensity": 0, "raman_active": true, "kinetic_energy": "Y 87%"}, {"frequency_cm-1": 192, "symmetry": "B (⊥ b)", "relative_intensity": 0, "raman_active": true, "kinetic_energy": "Y 89%"}, {"frequency_cm-1": 192, "symmetry": "A (∥ b)", "relative_intensity": 0, "raman_active": true, "kinetic_energy": "Y 90%"}, {"frequency_cm-1": 212, "symmetry": "B (⊥ b)", "relative_intensity": 0, "raman_active": true, "kinetic_energy": "Y 71%, Lu 19%"}, {"frequency_cm-1": 214, "symmetry": "B (⊥ b)", "relative_intensity": 0, "raman_active": true, "kinetic_energy": "Y 75%, Lu 16%"}, {"frequency_cm-1": 221, "symmetry": "A (∥ b)", "relative_intensity": 0, "raman_active": true, "kinetic_energy": "Y 84%"}, {"frequency_cm-1": 223, "symmetry": "B (⊥ b)", "relative_intensity": 0, "raman_active": true, "kinetic_energy": "Y 77%"}, {"frequency_cm-1": 228, "symmetry": "A (∥ b)", "relative_intensity": 0, "raman_active": true, "kinetic_energy": "Y 82%"}, {"frequency_cm-1": 230, "symmetry": "A (∥ b)", "relative_intensity": 0, "raman_active": true, "kinetic_energy": "Y 84%"}, {"frequency_cm-1": 232, "symmetry": "B (⊥ b)", "relative_intensity": 4, "raman_active": true, "kinetic_energy": "Y 79%, O 18%"}, {"frequency_cm-1": 235, "symmetry": "A (∥ b)", "relative_intensity": 0, "raman_active": true, "kinetic_energy": "Y 88%"}, {"frequency_cm-1": 236, "symmetry": "B (⊥ b)", "relative_intensity": 1, "raman_active": true, "kinetic_energy": "Y 86%"}, {"frequency_cm-1": 239, "symmetry": "B (⊥ b)", "relative_intensity": 0, "raman_active": true, "kinetic_energy": "Y 85%"}, {"frequency_cm-1": 240, "symmetry": "A (∥ b)", "relative_intensity": 0, "raman_active": true, "kinetic_energy": "Y 89%"}, {"frequency_cm-1": 240, "symmetry": "A (∥ b)", "relative_intensity": 3, "raman_active": true, "kinetic_energy": "Y 82%, O 18%"}, {"frequency_cm-1": 282, "symmetry": "A (∥ b)", "relative_intensity": 30, "raman_active": true, "kinetic_energy": "Y 58%, O 35%"}, {"frequency_cm-1": 284, "symmetry": "B (⊥ b)", "relative_intensity": 11, "raman_active": true, "kinetic_energy": "Y 77%, O 16%"}, {"frequency_cm-1": 284, "symmetry": "B (⊥ b)", "relative_intensity": 79, "raman_active": true, "kinetic_energy": "O 71%, Y 26%"}, {"frequency_cm-1": 291, "symmetry": "B (⊥ b)", "relative_intensity": 29, "raman_active": true, "kinetic_energy": "Y 69%, O 28%"}, {"frequency_cm-1": 294, "symmetry": "A (∥ b)", "relative_intensity": 66, "raman_active": true, "kinetic_energy": "O 53%, Y 46%", "motion": "stretches Y–O"}, {"frequency_cm-1": 294, "symmetry": "B (⊥ b)", "relative_intensity": 73, "raman_active": true, "kinetic_energy": "O 63%, Y 37%", "motion": "stretches Y–O"}, {"frequency_cm-1": 309, "symmetry": "A (∥ b)", "relative_intensity": 0, "raman_active": true, "kinetic_energy": "O 93%", "motion": "stretches Y–O"}, {"frequency_cm-1": 310, "symmetry": "B (⊥ b)", "relative_intensity": 4, "raman_active": true, "kinetic_energy": "O 90%"}, {"frequency_cm-1": 313, "symmetry": "A (∥ b)", "relative_intensity": 3, "raman_active": true, "kinetic_energy": "O 92%", "motion": "stretches Y–O"}, {"frequency_cm-1": 314, "symmetry": "B (⊥ b)", "relative_intensity": 4, "raman_active": true, "kinetic_energy": "O 89%", "motion": "stretches Y–O"}, {"frequency_cm-1": 316, "symmetry": "B (⊥ b)", "relative_intensity": 1, "raman_active": true, "kinetic_energy": "O 93%", "motion": "stretches Y–O"}, {"frequency_cm-1": 317, "symmetry": "B (⊥ b)", "relative_intensity": 13, "raman_active": true, "kinetic_energy": "O 87%", "motion": "stretches Y–O"}, {"frequency_cm-1": 318, "symmetry": "A (∥ b)", "relative_intensity": 7, "raman_active": true, "kinetic_energy": "O 84%, Y 16%", "motion": "stretches Y–O"}, {"frequency_cm-1": 319, "symmetry": "B (⊥ b)", "relative_intensity": 14, "raman_active": true, "kinetic_energy": "O 88%", "motion": "stretches Y–O"}, {"frequency_cm-1": 322, "symmetry": "A (∥ b)", "relative_intensity": 3, "raman_active": true, "kinetic_energy": "O 94%", "motion": "stretches Y–O"}, {"frequency_cm-1": 324, "symmetry": "B (⊥ b)", "relative_intensity": 18, "raman_active": true, "kinetic_energy": "O 91%", "motion": "stretches Y–O"}, {"frequency_cm-1": 324, "symmetry": "B (⊥ b)", "relative_intensity": 20, "raman_active": true, "kinetic_energy": "O 92%", "motion": "stretches Y–O"}, {"frequency_cm-1": 325, "symmetry": "A (∥ b)", "relative_intensity": 0, "raman_active": true, "kinetic_energy": "O 97%"}, {"frequency_cm-1": 329, "symmetry": "A (∥ b)", "relative_intensity": 28, "raman_active": true, "kinetic_energy": "O 92%", "motion": "stretches Y–O"}, {"frequency_cm-1": 330, "symmetry": "B (⊥ b)", "relative_intensity": 36, "raman_active": true, "kinetic_energy": "O 91%", "motion": "stretches Y–O"}, {"frequency_cm-1": 330, "symmetry": "A (∥ b)", "relative_intensity": 17, "raman_active": true, "kinetic_energy": "O 94%", "motion": "stretches Y–O"}, {"frequency_cm-1": 347, "symmetry": "B (⊥ b)", "relative_intensity": 2, "raman_active": true, "kinetic_energy": "O 95%", "motion": "stretches Y–O"}, {"frequency_cm-1": 349, "symmetry": "A (∥ b)", "relative_intensity": 0, "raman_active": true, "kinetic_energy": "O 96%", "motion": "stretches Y–O"}, {"frequency_cm-1": 349, "symmetry": "B (⊥ b)", "relative_intensity": 0, "raman_active": true, "kinetic_energy": "O 96%", "motion": "stretches Y–O"}, {"frequency_cm-1": 349, "symmetry": "B (⊥ b)", "relative_intensity": 1, "raman_active": true, "kinetic_energy": "O 96%"}, {"frequency_cm-1": 350, "symmetry": "A (∥ b)", "relative_intensity": 0, "raman_active": true, "kinetic_energy": "O 97%", "motion": "stretches Y–O"}, {"frequency_cm-1": 351, "symmetry": "B (⊥ b)", "relative_intensity": 0, "raman_active": true, "kinetic_energy": "O 96%", "motion": "stretches Y–O"}, {"frequency_cm-1": 355, "symmetry": "A (∥ b)", "relative_intensity": 0, "raman_active": true, "kinetic_energy": "O 96%", "motion": "stretches Y–O"}, {"frequency_cm-1": 357, "symmetry": "A (∥ b)", "relative_intensity": 3, "raman_active": true, "kinetic_energy": "O 96%", "motion": "stretches Y–O"}, {"frequency_cm-1": 360, "symmetry": "A (∥ b)", "relative_intensity": 7, "raman_active": true, "kinetic_energy": "O 94%"}, {"frequency_cm-1": 363, "symmetry": "A (∥ b)", "relative_intensity": 80, "raman_active": true, "kinetic_energy": "O 90%", "motion": "stretches Y–O"}, {"frequency_cm-1": 364, "symmetry": "B (⊥ b)", "relative_intensity": 95, "raman_active": true, "kinetic_energy": "O 89%", "motion": "stretches Y–O"}, {"frequency_cm-1": 367, "symmetry": "B (⊥ b)", "relative_intensity": 100, "raman_active": true, "kinetic_energy": "O 88%", "motion": "stretches Y–O"}, {"frequency_cm-1": 376, "symmetry": "B (⊥ b)", "relative_intensity": 2, "raman_active": true, "kinetic_energy": "O 93%", "motion": "stretches Y–O"}, {"frequency_cm-1": 379, "symmetry": "A (∥ b)", "relative_intensity": 0, "raman_active": true, "kinetic_energy": "O 94%", "motion": "stretches Y–O"}, {"frequency_cm-1": 380, "symmetry": "A (∥ b)", "relative_intensity": 0, "raman_active": true, "kinetic_energy": "O 95%", "motion": "stretches Y–O"}, {"frequency_cm-1": 382, "symmetry": "B (⊥ b)", "relative_intensity": 0, "raman_active": true, "kinetic_energy": "O 92%", "motion": "stretches Y–O"}, {"frequency_cm-1": 383, "symmetry": "A (∥ b)", "relative_intensity": 0, "raman_active": true, "kinetic_energy": "O 93%", "motion": "stretches Y–O"}, {"frequency_cm-1": 392, "symmetry": "A (∥ b)", "relative_intensity": 0, "raman_active": true, "kinetic_energy": "O 92%", "motion": "stretches Y–O"}, {"frequency_cm-1": 397, "symmetry": "A (∥ b)", "relative_intensity": 0, "raman_active": true, "kinetic_energy": "O 93%", "motion": "stretches Y–O"}, {"frequency_cm-1": 398, "symmetry": "B (⊥ b)", "relative_intensity": 0, "raman_active": true, "kinetic_energy": "O 95%", "motion": "stretches Y–O"}, {"frequency_cm-1": 398, "symmetry": "A (∥ b)", "relative_intensity": 0, "raman_active": true, "kinetic_energy": "O 94%", "motion": "stretches Y–O"}, {"frequency_cm-1": 399, "symmetry": "B (⊥ b)", "relative_intensity": 0, "raman_active": true, "kinetic_energy": "O 95%", "motion": "stretches Y–O"}, {"frequency_cm-1": 411, "symmetry": "B (⊥ b)", "relative_intensity": 3, "raman_active": true, "kinetic_energy": "O 98%", "motion": "stretches Y–O"}, {"frequency_cm-1": 411, "symmetry": "A (∥ b)", "relative_intensity": 3, "raman_active": true, "kinetic_energy": "O 98%"}, {"frequency_cm-1": 414, "symmetry": "B (⊥ b)", "relative_intensity": 2, "raman_active": true, "kinetic_energy": "O 99%", "motion": "stretches Y–O"}, {"frequency_cm-1": 426, "symmetry": "A (∥ b)", "relative_intensity": 0, "raman_active": true, "kinetic_energy": "O 97%", "motion": "stretches Y–O"}, {"frequency_cm-1": 436, "symmetry": "B (⊥ b)", "relative_intensity": 0, "raman_active": true, "kinetic_energy": "O 96%", "motion": "stretches Y–O"}, {"frequency_cm-1": 436, "symmetry": "A (∥ b)", "relative_intensity": 0, "raman_active": true, "kinetic_energy": "O 96%", "motion": "stretches Y–O"}, {"frequency_cm-1": 437, "symmetry": "B (⊥ b)", "relative_intensity": 0, "raman_active": true, "kinetic_energy": "O 96%", "motion": "stretches Y–O"}, {"frequency_cm-1": 442, "symmetry": "A (∥ b)", "relative_intensity": 0, "raman_active": true, "kinetic_energy": "O 95%", "motion": "stretches Y–O"}, {"frequency_cm-1": 455, "symmetry": "B (⊥ b)", "relative_intensity": 1, "raman_active": true, "kinetic_energy": "O 98%", "motion": "stretches Y–O"}, {"frequency_cm-1": 456, "symmetry": "A (∥ b)", "relative_intensity": 3, "raman_active": true, "kinetic_energy": "O 98%", "motion": "stretches Y–O"}, {"frequency_cm-1": 460, "symmetry": "B (⊥ b)", "relative_intensity": 2, "raman_active": true, "kinetic_energy": "O 98%", "motion": "stretches Y–O"}, {"frequency_cm-1": 467, "symmetry": "B (⊥ b)", "relative_intensity": 0, "raman_active": true, "kinetic_energy": "O 99%", "motion": "stretches Y–O"}, {"frequency_cm-1": 469, "symmetry": "B (⊥ b)", "relative_intensity": 0, "raman_active": true, "kinetic_energy": "O 99%", "motion": "stretches Y–O"}, {"frequency_cm-1": 469, "symmetry": "A (∥ b)", "relative_intensity": 0, "raman_active": true, "kinetic_energy": "O 99%", "motion": "stretches Y–O and Lu–O"}, {"frequency_cm-1": 484, "symmetry": "A (∥ b)", "relative_intensity": 0, "raman_active": true, "kinetic_energy": "O 99%", "motion": "stretches Y–O"}, {"frequency_cm-1": 485, "symmetry": "B (⊥ b)", "relative_intensity": 0, "raman_active": true, "kinetic_energy": "O 99%", "motion": "stretches Y–O"}, {"frequency_cm-1": 488, "symmetry": "B (⊥ b)", "relative_intensity": 0, "raman_active": true, "kinetic_energy": "O 99%", "motion": "stretches Y–O"}, {"frequency_cm-1": 514, "symmetry": "A (∥ b)", "relative_intensity": 0, "raman_active": true, "kinetic_energy": "O 96%", "motion": "stretches Y–O"}, {"frequency_cm-1": 530, "symmetry": "A (∥ b)", "relative_intensity": 0, "raman_active": true, "kinetic_energy": "O 95%", "motion": "stretches Y–O"}, {"frequency_cm-1": 530, "symmetry": "B (⊥ b)", "relative_intensity": 0, "raman_active": true, "kinetic_energy": "O 96%", "motion": "stretches Y–O"}, {"frequency_cm-1": 534, "symmetry": "B (⊥ b)", "relative_intensity": 0, "raman_active": true, "kinetic_energy": "O 95%", "motion": "stretches Y–O"}, {"frequency_cm-1": 558, "symmetry": "B (⊥ b)", "relative_intensity": 10, "raman_active": true, "kinetic_energy": "O 95%", "motion": "stretches Y–O"}, {"frequency_cm-1": 560, "symmetry": "B (⊥ b)", "relative_intensity": 9, "raman_active": true, "kinetic_energy": "O 94%", "motion": "stretches Y–O"}, {"frequency_cm-1": 561, "symmetry": "A (∥ b)", "relative_intensity": 10, "raman_active": true, "kinetic_energy": "O 94%", "motion": "stretches Y–O"}, {"frequency_cm-1": 566, "symmetry": "A (∥ b)", "relative_intensity": 0, "raman_active": true, "kinetic_energy": "O 100%", "motion": "stretches Y–O"}, {"frequency_cm-1": 573, "symmetry": "A (∥ b)", "relative_intensity": 0, "raman_active": true, "kinetic_energy": "O 100%", "motion": "stretches Y–O"}, {"frequency_cm-1": 574, "symmetry": "A (∥ b)", "relative_intensity": 0, "raman_active": true, "kinetic_energy": "O 100%", "motion": "stretches Y–O"}, {"frequency_cm-1": 588, "symmetry": "A (∥ b)", "relative_intensity": 0, "raman_active": true, "kinetic_energy": "O 95%", "motion": "stretches Y–O"}, {"frequency_cm-1": 590, "symmetry": "A (∥ b)", "relative_intensity": 0, "raman_active": true, "kinetic_energy": "O 95%", "motion": "stretches Y–O"}, {"frequency_cm-1": 594, "symmetry": "B (⊥ b)", "relative_intensity": 0, "raman_active": true, "kinetic_energy": "O 96%", "motion": "stretches Y–O"}, {"frequency_cm-1": 596, "symmetry": "B (⊥ b)", "relative_intensity": 0, "raman_active": true, "kinetic_energy": "O 96%", "motion": "stretches Y–O"}, {"frequency_cm-1": 597, "symmetry": "A (∥ b)", "relative_intensity": 0, "raman_active": true, "kinetic_energy": "O 96%", "motion": "stretches Y–O"}]}, "structure": {"cell": {"a": 14.93, "b": 10.558, "c": 10.562, "beta": 134.95}, "sites": [["Lu", "2a", 0, 0, 0], ["Lu", "4c", 0.2496, 0.0335, 0.5321], ["Y", "2a", 0, 0.502, 0], ["Y", "2b", 0, 0.0647, 0.5], ["Y", "2b", 0, 0.5656, 0.5], ["Y", "4c", 0.0315, 0.2825, 0.7822], ["Y", "4c", 0.033, 0.7838, 0.2826], ["Y", "4c", 0.2493, 0.0328, 0.0323], ["Y", "4c", 0.2483, 0.2821, 0.2506], ["Y", "4c", 0.2503, 0.784, 0.2519], ["O", "4c", 0.1067, 0.1515, 0.0104], ["O", "4c", 0.1088, 0.4128, 0.7073], ["O", "4c", 0.1105, 0.6533, 0.2095], ["O", "4c", 0.1107, 0.9132, 0.5118], ["O", "4c", 0.1187, 0.8817, 0.9805], ["O", "4c", 0.1209, 0.6857, 0.7612], ["O", "4c", 0.1217, 0.1824, 0.4787], ["O", "4c", 0.1215, 0.3848, 0.2653], ["O", "4c", 0.1516, 0.1425, 0.7814], ["O", "4c", 0.151, 0.9285, 0.2814], ["O", "4c", 0.1516, 0.4231, 0.0222], ["O", "4c", 0.1528, 0.6403, 0.5207]], "relaxed_in": "r²SCAN", "starting_structure": "a guess, made by putting other elements into another crystal's structure, and relaxing or resizing it with learned potentials"}, "ground_state": {"method": "r²SCAN", "program": "dft", "energy_above_hull_meV_per_atom": 2, "magnetic_order": "none"}, "notes_on_the_results": {"notes": ["The second strongest line, at 364 cm⁻¹, is 95% as strong as the strongest, so a small error could make them change places.", "The Born charges, as means over directions and each element's atoms, are 3.51 for Lu, 3.68 for Y and −2.43 for O. A line's dipole needn't follow from the mean Born charges, since their principal values run from 2.89 to 4.25 for Y."]}, "run_times": {"this_property": ["r²SCAN DFPT Γ-point phonons, permittivity and Born charges with their ground state (40 atoms, 24 k-points, further k-points of its own for the field's response): 3.1 min on 16 vCPUs (AMD EPYC)."]}}